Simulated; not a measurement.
{"property": "segregation of a dopant, solute or vacancy to a planar fault", "host": "Mo", "host_structure": "bcc", "fault": "coherent twin boundary on (1 1 2)", "guest": "Mg on a site of Mo", "series": ["Guests on sites of Mo at the coherent twin boundary on (1 1 2) in bcc Mo"], "definition": "A segregation energy is that of the cell with the guest at a site, less that with it at the reference, 9.0 Å from the fault's middle. A negative one means that the fault binds the guest. The crystal is mirrored across the boundary.", "method": "r²SCAN, with plane waves and PAW, in a fixed periodic cell of 168 sites, in which the faults lie 18 Å apart and the guest 8.9 Å from its images. The learned potential PET-MAD, which knows no charge, relaxed 15 starts, with the guest or its neighbours pushed off each site. r²SCAN relaxed every atom, from each ideal site, keeping each start's symmetry, with each grain's centre held sideways. The plane waves faded out smoothly about a cutoff of 450 eV, with Gaussian smearing of 0.2 eV, and energies are taken to zero width. It was relaxed on 4×4×1 k-points, and its energy is on 7×7×2. The DFT code's search for lower electronic states ran on each final structure, on the coarser mesh, and included magnetic ones. PBEsol and RPBE repeated the main sites as single points on r²SCAN's structures, at 300 and 300 eV. The structures were scaled by 0.993 for PBEsol and 1.008 for RPBE, which brings the pure host to that functional's own volume. There is no spin–orbit coupling, and no vibration or temperature. Neighbours are listed out to 3.33 Å, or to 1.22 times the nearest one's distance if that is more.", "known_errors": "These segregation energies haven't been checked against measurements. Wider or longer cells, or denser k-meshes, moved the energies of ten substitutional solutes in nonmagnetic elemental metals by 0.005 eV (5%) on average, and at most by 0.02. Larger cells weren't tried in compounds. A search with three times the starts and no symmetry changed one of 13 cases drawn at random, none of them an interstitial, by over 0.01 eV. That was Ni in TiN, by 0.06, which can leave its site in several directions. A metal's expansion is an estimate, corrected by the finer mesh's stress and a guessed stiffness, and can differ by 0.05 Å from its relaxed structure's.", "segregation_energy_on_the_site_nearest_the_fault's_middle_eV": {"r2SCAN": 0.018, "PBEsol": 0.044, "RPBE": 0.028}, "agreement": "The methods agree on the sign. They span 0.026, or 87% of their mean size.", "lowest_site_near_the_fault": {"height_ang": -1.36, "segregation_energy_eV": {"r2SCAN": -0.023, "PBEsol": 0.012, "RPBE": -0.003}}, "sites": [{"height_ang": 0.0, "segregation_energy_eV": {"r2SCAN": 0.018, "PBEsol": 0.044, "RPBE": 0.028}, "r2SCAN": {"without_the_guest": {"neighbours_ang": "2 Mo at 2.729, 2 Mo at 2.762, 4 Mo at 2.767, 4 Mo at 3.171, 2 Mo at 3.186", "bader_charge_e": 0.0}, "neighbours_ang": "1 Mo at 2.776, 2 Mo at 2.784, 4 Mo at 2.820, 1 Mo at 2.834, 4 Mo at 3.119, 2 Mo at 3.200", "move_off_the_site_ang": 0.05, "bader_charge_e": 1.56, "segregation_on_the_coarser_mesh_eV": 0.016}}, {"height_ang": -1.36, "segregation_energy_eV": {"r2SCAN": -0.023, "PBEsol": 0.012, "RPBE": -0.003}, "r2SCAN": {"without_the_guest": {"neighbours_ang": "1 Mo at 2.698, 3 Mo at 2.711, 2 Mo at 2.729, 2 Mo at 2.767, 1 Mo at 3.130, 2 Mo at 3.143, 2 Mo at 3.171", "bader_charge_e": -0.02}, "neighbours_ang": "1 Mo at 2.717, 2 Mo at 2.750, 1 Mo at 2.764, 1 Mo at 2.772, 1 Mo at 2.816, 2 Mo at 2.841, 1 Mo at 3.068, 2 Mo at 3.117, 2 Mo at 3.133", "move_off_the_site_ang": 0.05, "bader_charge_e": 1.55, "segregation_on_the_coarser_mesh_eV": -0.039}}, {"height_ang": -2.61, "segregation_energy_eV": {"r2SCAN": 0.122}, "r2SCAN": {"without_the_guest": {"neighbours_ang": "2 Mo at 2.711, 1 Mo at 2.719, 2 Mo at 2.729, 2 Mo at 2.734, 1 Mo at 2.762, 4 Mo at 3.143, 1 Mo at 3.150, 1 Mo at 3.186", "bader_charge_e": 0.01}, "neighbours_ang": "2 Mo at 2.768, 1 Mo at 2.775, 2 Mo at 2.781, 2 Mo at 2.793, 1 Mo at 2.803, 2 Mo at 3.103, 2 Mo at 3.110, 1 Mo at 3.136, 1 Mo at 3.155", "move_off_the_site_ang": 0.02, "bader_charge_e": 1.56, "segregation_on_the_coarser_mesh_eV": 0.107}}, {"height_ang": -7.75, "segregation_energy_eV": {"r2SCAN": 0.024}, "r2SCAN": {"without_the_guest": {"neighbours_ang": "7 Mo at 2.728, 1 Mo at 2.735, 6 Mo at 3.150", "bader_charge_e": 0.0}, "neighbours_ang": "4 Mo at 2.778, 4 Mo at 2.782, 6 Mo at 3.120", "move_off_the_site_ang": 0.0, "bader_charge_e": 1.56, "segregation_on_the_coarser_mesh_eV": 0.013}}, {"height_ang": -9.04, "role": "the reference", "stands_at_eV": 0.0, "r2SCAN": {"without_the_guest": {"neighbours_ang": "8 Mo at 2.728, 6 Mo at 3.150", "bader_charge_e": 0.0}, "neighbours_ang": "4 Mo at 2.776, 4 Mo at 2.783, 6 Mo at 3.120", "move_off_the_site_ang": 0.0, "bader_charge_e": 1.56}}], "relaxation_volume_at_the_reference_from_the_cell's_pressure_r2SCAN_ang3": 0.8, "clean_fault_r2SCAN": {"energy_mJ_per_m2": 637, "expansion_along_the_normal_ang": 0.07, "volume_for_each_site_ang3": 15.7}, "perfect_crystal_r2SCAN": {"space_group": "Im-3m (229)", "unstrained_cell_to_which_the_indices_refer": {"a_ang": 3.151, "b_ang": 3.151, "c_ang": 3.151, "alpha": 90.0, "beta": 90.0, "gamma": 90.0}, "bulk_modulus_at_fixed_shape_and_sites_GPa": 272}, "structures_r2SCAN": {"about": "The atoms are those nearest the guest, in Å from it, with z along the fault's normal.", "cell_ang": [[0.0, -8.912, 0.0], [8.186, 4.456, 0.0], [0.0, 0.0, 36.151]], "at_a_height_of_0.0_ang": ["Mg 0.000 0.000 0.000", "Mo -2.776 0.000 0.000", "Mo -0.853 0.000 -2.651", "Mo -0.853 0.000 2.651", "Mo 0.992 -2.256 -1.370", "Mo 0.992 -2.256 1.370", "Mo 0.992 2.256 -1.370", "Mo 0.992 2.256 1.370", "Mo 2.834 0.000 0.000", "Mo -1.743 2.209 -1.345", "Mo -1.743 2.209 1.345", "Mo -1.743 -2.209 -1.345", "Mo -1.743 -2.209 1.345", "Mo 1.863 0.000 -2.601", "Mo 1.863 0.000 2.601", "Mo -3.590 0.000 -2.616", "Mo -3.590 0.000 2.616", "Mo 0.043 4.456 0.000", "Mo 0.077 -2.235 -3.906", "Mo 0.077 -2.235 3.906", "Mo 0.077 2.235 -3.906", "Mo 0.077 2.235 3.906", "Mo 3.708 -2.221 -1.363", "Mo 3.708 -2.221 1.363", "Mo 3.708 2.221 -1.363", "Mo 3.708 2.221 1.363"], "at_the_reference": ["Mg 0.000 0.000 0.000", "Mo -0.919 0.000 -2.618", "Mo 0.919 0.000 2.618", "Mo 2.777 0.000 -0.004", "Mo -2.777 0.000 0.004", "Mo -0.928 2.274 1.308", "Mo 0.928 2.274 -1.308", "Mo -0.928 -2.274 1.308", "Mo 0.928 -2.274 -1.308", "Mo -1.805 2.202 -1.273", "Mo 1.805 2.202 1.273", "Mo -1.805 -2.202 -1.273", "Mo 1.805 -2.202 1.273", "Mo -1.800 0.000 2.550", "Mo 1.800 0.000 -2.550", "Mo 0.000 -4.456 0.000", "Mo -3.639 -2.228 1.292", "Mo 3.639 2.228 -1.292", "Mo -3.639 2.228 1.292", "Mo 3.639 -2.228 -1.292", "Mo 3.649 0.000 2.574", "Mo -3.649 0.000 -2.574", "Mo 0.002 2.235 3.868", "Mo -0.002 2.235 -3.868", "Mo 0.002 -2.235 3.868", "Mo -0.002 -2.235 -3.868"]}, "run_times": ["r²SCAN relaxation of the perfect crystal, in the DFT code (1 atoms): 13 s on 8 vCPUs (AMD EPYC).", "a search of a boundary's structures on the learned potential PET-MAD (28 atoms): 36 s on 16 vCPUs (Intel Xeon).", "r²SCAN relaxation of a fault, with single points of it and of the perfect crystal, in the DFT code, in which at least one calculation stopped for want of memory (28 atoms): 1,728 s on 16 vCPUs (AMD EPYC).", "a search of a guest's sites and forms on the learned potential PET-MAD (168 atoms): 47 s on 16 vCPUs (AMD EPYC 9755).", "r²SCAN runs of the wide cell without a guest, in the DFT code, 2 runs (168 atoms): 199 to 1,948 s each on 16 vCPUs (AMD EPYC).", "r²SCAN relaxation and single point of a guest at one site, in the DFT code, 5 runs (168 atoms): 82 to 108 s each on one H100.", "PBEsol search for the perfect crystal's volume, in the DFT code (1 atoms): 5 s on 8 vCPUs (AMD EPYC).", "PBEsol single points on r²SCAN's structures, in the DFT code, 3 runs (168 atoms): 28 to 36 s each on one H100.", "RPBE search for the perfect crystal's volume, in the DFT code (1 atoms): 6 s on 8 vCPUs (AMD EPYC).", "RPBE single points on r²SCAN's structures, in the DFT code, 3 runs (168 atoms): 29 to 36 s each on one H100."]}